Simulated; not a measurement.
{"formula": "Ca3DyAs3", "space_group": "Cc", "property": "effective masses", "method": {"name": "r²SCAN+rVV10 without spin–orbit coupling or phonons, as the bare bands' conductivity masses, averaged over each edge's carriers at 300 K", "program": "Our DFT code and BoltzTraP2 26.3.1", "known_error": "We have no test with 4f electrons in the core, and in our tests against HSE06 with spin–orbit coupling, r²SCAN's mean masses were 8% off for the electrons of 12 semiconductors and 13% off for the holes of nine, which were mostly too light."}, "notes": ["A carrier's mass is the harmonic mean over directions.", "The distance to the next band is the least at one k-point, among the states within 0.1 eV of the edge.", "Real 4f levels, which are left out, can lie within the gap, and then take the place of a band edge.", "Coordinates of k are in the reciprocal axes of the conventional cell.", "The remaining notes are on the crystal's structure and ground state.", "Dy is calculated as trivalent, with its 4f electrons held in the core, so their moment and levels are left out. Its PAW file is pslibrary's, regenerated with an added f projector that was set by agreement with VASP.", "The gap in r²SCAN+rVV10 is typically 20 to 30% too narrow, by our tests."], "structure": {"cell": {"a": 8.835, "b": 12.406, "c": 7.667, "beta": 125.08}, "sites": [["Ca", "4a", 0, 0.0017, 0], ["Ca", "4a", 0.1091, 0.2486, 0.2305], ["Ca", "4a", 0.3086, 0.1833, 0.8554], ["Dy", "4a", 0.0644, 0.4314, 0.8623], ["As", "4a", 0.2408, 0.3812, 0.6125], ["As", "4a", 0.319, 0.0601, 0.4924], ["As", "4a", 0.4265, 0.3097, 0.2309]], "relaxed_in": "r²SCAN+rVV10", "starting_structure": "a guess, made by putting other elements into another crystal's structure, and relaxing or resizing it with learned potentials"}, "values": {"electron_mass_mₑ": 1.5, "electron_masses_by_direction_mₑ": {"at 13° from the normal to the bc plane": 1.3, "along b": 1.3, "at 13° from c": 2.1}, "electron_density_of_states_mass_mₑ": 4.1, "effective_density_of_conduction_states_at_300_K_per_cm3": 2.1e+20, "conduction_bottom_at": "near k = (0.77, 0.42, −0.4)", "distance_to_the_next_conduction_band_eV": 0.0, "hole_mass_mₑ": 0.36, "hole_masses_by_direction_mₑ": {"along b": 0.33, "normal to the ab plane": 0.37, "along a": 0.39}, "hole_density_of_states_mass_mₑ": 0.46, "effective_density_of_valence_states_at_300_K_per_cm3": 7.9e+18, "valence_top_at": "Γ", "distance_to_the_next_valence_band_eV": 0.0}, "ground_state": {"method": "r²SCAN+rVV10", "program": "our DFT code", "energy_above_hull_meV_per_atom": 0, "magnetic_order_without_4f_moments": "none"}, "run_times": {"this_property": ["Our DFT code, r²SCAN+rVV10 single point with band energies, 6 runs (14 atoms, 3×3×3 k-mesh): from 24 s (bands at 54 k-points) to 67 s (bands at 320 k-points) on 16 vCPUs, summing to 4.5 min.", "Our DFT code, r²SCAN+rVV10 single point with band energies (14 atoms, 3×3×3 k-mesh, bands at 1 k-point): 23 s on 4 vCPUs (Intel Xeon).", "BoltzTraP2, band interpolation and Boltzmann transport (14 atoms, 7 bands, 718 irreducible k-points): 39 s on 4 vCPUs (AMD EPYC).", "Together these used 76 vCPU-minutes."]}}